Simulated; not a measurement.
{"material": "Fm-3m CeO₂(110) on Cc Cu₂SnS₃(010)", "family": "junctions of semiconductors and insulators", "design": {"substrate": "Cu2SnS3", "film": "CeO2", "fit": 1}, "method": "One abrupt interface between two stoichiometric slabs in vacuum, at 0 K, with the film strained to the substrate. Indices are on the axes of each space group's standard setting. Each crystal was relaxed beforehand in r²SCAN+rVV10 in VASP. The learned potential PET-MAD ranked its faces and endings, and with D3 chose the arrangement, and but for magnetic metals and some other magnets set the film's thinning and inner displacements and each slab's far face, which DFT holds as they are. r²SCAN+rVV10 in our DFT code (PAW, 480 eV, dipole correction) relaxed up to 6 Å on each side of the interface, and the same atoms of each slab alone, for up to three pairs of endings. The values are those of the pair with the highest work of separation less the cost of its two cuts, which is the potential's less what the bare slabs gain in DFT. Band edges are those of the unstrained bulk crystals in HSE06, plus any spin–orbit shift from r²SCAN in VASP, lined up by the atoms' potentials in each slab's middle, and followed to the interface along any field there.", "check_against_measurements": {"summary": "The valence offsets were compared with published measurements on 103 pairs, whatever face was measured, and the conduction offsets on 40, many of them derived from measured gaps. They were 0.91 and 0.93 eV off (root mean square). Half of the valence offsets were within 0.38 eV, but 19 missed by over 1 eV, and the worst by 3.9 eV. Sorted afterwards, those with a face that is said to be made neutral by a partly filled plane, or with a warning of a field, did no better than predicting no change, and those with a gap of over 6 eV were about 1.2 eV off. The work and the dipole are unchecked. About a fifth of the library was added after this comparison: most of its magnets, ordered alloys and semimetals, every crystal of over 24 atoms, and those with Pr, Nd or a noble gas.", "properties": {"valence offset": {"bar": "missed, with a mean error in a change of 0.92 eV, against a bar of 0.35 and 1.76 for predicting no change", "least_change_taken_as_resolved": "0.95 eV"}, "conduction offset": {"bar": "missed, with a mean error in a change of 0.70 eV, against a bar of 0.35 and 1.42 for predicting no change", "least_change_taken_as_resolved": "0.95 eV"}}}, "known_limit": "Our DFT code often warns that a k-mesh, which is shifted off Γ, lacks the crystal's symmetry. For 107 bulk crystals with that warning, the HSE06 gaps were within 0.1 eV of VASP's. Its effect on the slabs is untested.", "warnings": ["Nothing tests how far the two crystals would react in time, or whether this interface could be grown. Other faces, endings or oxygen contents can give very different values."], "caution": "Some of these results are doubtful; see the notes after them.", "substrate": {"formula": "Cu2SnS3", "space_group": "Cc", "lattice_lengths_A": [6.613, 11.466, 6.634], "face": "(010)", "cells_in_the_ending": 1, "outer_planes_before_relaxing": "CuSnS₂, Cu₂S₂ at 1.9 Å", "on_the_relaxed_bare_face": "each element's outermost atom lies at a depth of 0.0 Å for S, 0.7 Å for Cu and 0.8 Å for Sn", "hse06_gap_eV": 0.6, "r2scan_rvv10_gap_without_spin_orbit_coupling_eV": 0.04, "spin_orbit_coupling_included": true, "bare_ionisation_energy_eV": 5.62, "bare_electron_affinity_eV": 5.01}, "film": {"formula": "CeO2", "space_group": "Fm-3m", "lattice_lengths_A": [5.422, 5.422, 5.422], "face": "(110)", "cells_in_the_ending": 1, "outer_planes_before_relaxing": "CeO₂, CeO₂ at 1.9 Å", "on_the_relaxed_bare_face": "each element's outermost atom lies at a depth of 0.0 Å for O and 0.1 Å for Ce", "note": "The lattice lengths are the unstrained crystal's, and the bare levels the strained film's.", "hse06_gap_eV": 3.48, "r2scan_rvv10_gap_without_spin_orbit_coupling_eV": 2.23, "spin_orbit_coupling_included": true, "bare_ionisation_energy_eV": 6.12, "bare_electron_affinity_eV": 2.65}, "fit": "2 cells of CeO₂(110) on 1 of Cu₂SnS₃(010), with [1-12] along [100], in 41.3 Å² and 108 atoms; the film is strained by −0.1% and −0.5% in the plane and +0.4% along its normal", "values": {"valence_offset_eV": -2.25, "conduction_offset_eV": 0.62, "work_of_separation_J_per_m2": 1.46, "shortest_distance_across_A": 1.96, "interface_dipole_eV": -1.74, "alignment": "straddling (type I), with the lower conduction edge in Cu₂SnS₃ and the higher valence edge in Cu₂SnS₃"}, "standard_errors": {"valence_offset_eV": 0.2, "conduction_offset_eV": 0.2, "interface_dipole_eV": 0.2}, "definitions": {"valence_offset_eV": "The film's valence edge less the substrate's.", "conduction_offset_eV": "The film's conduction edge less the substrate's.", "work_of_separation_J_per_m2": "The energy to part the interface into two relaxed slabs, with the film still strained.", "shortest_distance_across_A": "The shortest distance between an atom of the substrate and one of the film.", "interface_dipole_eV": "How far joining raises the film's levels against the substrate's, from where a common vacuum level puts them.", "standard_errors": "Rough allowances for tied endings, a field in a slab, charge in r²SCAN's bands or a semimetal's gap on the k-mesh. They aren't statistical, and leave out the method's own error."}, "search": ["the learned potential PET-MAD, with D3's dispersion, relaxed 32 placings of 2 pairs of endings, and has a work of separation of 1.62 J/m² for this one", "Cu₂SnS₃ ends, before relaxing and in one cell of its face, in CuSnS₂, Cu₂S₂ at 1.9 Å", "CeO₂ ends, before relaxing and in one cell of its face, in CeO₂, CeO₂ at 1.9 Å"], "other_endings": ["in the same DFT with Cu₂SnS₃ ending in CuS, CuSnS₂ at 2.0 Å (the cut goes through a plane of Cu₂S₂, and leaves it partly filled, with CuS), which ranks 0.79 J/m² behind: valence offset −2.07 eV, conduction offset +0.80 eV, dipole −1.75 eV and work of separation 0.69 J/m², with a bare ionisation energy of 5.80 eV for Cu₂SnS₃ and O–Cu nearest across (its joined cell's furthest atom, of Cu, moved 0.75 Å)"], "bonding": "shortest distance across 1.96 Å (O–Cu, the film's atom first); contacts within 1.17 times their covalent radii and 0.7 Å of both atoms' shortest: O–Cu 2.4 per nm² at 1.96 Å, O–Sn 4.8 per nm² at 2.01–2.25 Å, Ce–S 4.8 per nm² at 2.87–2.88 Å", "structure": {"cell_A": [[6.613, 0.0, 0.0], [2.225, 6.25, 0.0], [0.0, 0.0, 53.76]], "symbols": "Cu S S Sn S Cu Cu S Sn S S Cu Cu S S Sn S Cu Cu S Sn S S Cu Cu S S Sn S Cu Cu S Sn S S Cu Cu S S Sn S Cu Cu S Sn S S Cu Ce O O Ce O O Ce O O Ce O O Ce O O Ce O O Ce O O Ce O O Ce O O Ce O O Ce O O Ce O O Ce O O Ce O O Ce O O Ce O O Ce O O Ce O O Ce O O Ce O O", "substrate_atoms": 48, "positions_from_the_learned_potential_A": [[0.35, 0.28, 7.44], [6.77, 2.39, 6.76], [4.48, 5.66, 6.71], [4.72, 3.4, 7.38], [7.67, 5.45, 8.68], [7.72, 3.14, 8.71], [5.48, 6.21, 8.7], [3.24, 2.29, 8.91], [2.3, 6.19, 10.59], [6.59, 2.45, 10.63], [4.59, 5.48, 10.69], [4.39, 3.19, 10.68], [3.28, 0.07, 12.59], [3.48, 2.35, 12.63], [7.7, 5.59, 12.69], [1.2, 3.09, 12.72], [4.4, 5.46, 14.39], [4.47, 3.18, 14.51], [0.05, 0.06, 14.54], [6.59, 2.34, 14.65], [5.61, 6.21, 16.32], [3.29, 2.46, 16.35], [7.9, 5.48, 16.41], [7.7, 3.2, 16.45], [6.59, 0.07, 18.32], [6.79, 2.35, 18.36], [4.4, 5.59, 18.42], [4.5, 3.09, 18.46], [7.7, 5.46, 20.13], [1.17, 3.18, 20.24], [3.36, 0.06, 20.27], [3.28, 2.34, 20.38], [2.31, 6.21, 22.05], [6.59, 2.46, 22.09], [4.6, 5.48, 22.15], [4.4, 3.2, 22.19], [3.25, 0.06, 24.11], [3.45, 2.34, 24.03], [7.68, 5.58, 24.11], [1.17, 3.07, 24.23], [4.46, 5.52, 25.96], [4.41, 3.28, 25.91], [0.14, 0.04, 25.98], [6.42, 2.26, 26.04], [3.5, 0.18, 27.95], [3.07, 2.51, 27.56], [7.76, 5.24, 27.55], [7.48, 2.99, 27.9], [3.51, 0.19, 46.92], [7.88, 5.62, 47.05], [1.36, 1.01, 47.05], [4.62, 3.32, 45.28], [4.63, 5.66, 45.17], [4.6, 0.97, 45.17], [3.51, 0.19, 43.2], [7.94, 5.66, 43.25], [5.73, 4.1, 43.25], [0.2, 0.19, 41.33], [4.63, 5.66, 41.33], [4.61, 0.97, 41.33], [3.51, 0.19, 39.41], [3.52, 2.54, 39.41], [5.72, 4.1, 39.41], [4.62, 3.32, 37.48], [4.63, 5.66, 37.48], [4.61, 0.97, 37.48], [3.51, 0.19, 35.56], [7.93, 5.66, 35.56], [1.3, 0.97, 35.56], [4.62, 3.31, 33.67], [4.63, 5.66, 33.63], [4.6, 0.97, 33.66], [3.51, 0.2, 31.74], [7.88, 5.72, 31.74], [5.68, 4.12, 31.65], [4.59, 3.28, 29.87], [4.62, 5.65, 29.42], [4.57, 0.94, 29.74], [1.31, 3.32, 46.92], [3.46, 2.5, 47.05], [5.78, 4.14, 47.05], [0.2, 0.19, 45.28], [6.83, 2.54, 45.17], [2.41, 4.09, 45.17], [1.31, 3.32, 43.2], [3.52, 2.54, 43.25], [1.31, 0.98, 43.25], [4.62, 3.32, 41.33], [6.82, 2.54, 41.33], [2.42, 4.1, 41.33], [1.31, 3.32, 39.41], [7.93, 5.66, 39.41], [1.3, 0.97, 39.41], [0.2, 0.19, 37.48], [6.82, 2.54, 37.48], [2.42, 4.1, 37.48], [1.31, 3.32, 35.56], [3.52, 2.54, 35.56], [5.72, 4.1, 35.56], [0.2, 0.19, 33.67], [6.82, 2.53, 33.6], [2.42, 4.1, 33.61], [1.32, 3.32, 31.68], [3.56, 2.46, 31.74], [1.31, 0.93, 31.65], [0.16, 0.17, 29.87], [6.78, 2.51, 29.68], [2.56, 4.2, 30.1]], "relaxed_positions_A": [[0.35, 0.28, 7.44], [6.77, 2.39, 6.76], [4.48, 5.66, 6.71], [4.72, 3.4, 7.38], [7.67, 5.45, 8.68], [7.72, 3.14, 8.71], [5.48, 6.21, 8.7], [3.24, 2.29, 8.91], [2.3, 6.19, 10.59], [6.59, 2.45, 10.63], [4.59, 5.48, 10.69], [4.39, 3.19, 10.68], [3.28, 0.07, 12.59], [3.48, 2.35, 12.63], [7.7, 5.59, 12.69], [1.2, 3.09, 12.72], [4.4, 5.46, 14.39], [4.47, 3.18, 14.51], [0.05, 0.06, 14.54], [6.59, 2.34, 14.65], [5.61, 6.21, 16.32], [3.29, 2.46, 16.35], [7.9, 5.48, 16.41], [7.7, 3.2, 16.45], [6.59, 0.07, 18.32], [6.79, 2.35, 18.36], [4.4, 5.59, 18.42], [4.5, 3.09, 18.46], [7.7, 5.46, 20.13], [1.17, 3.18, 20.24], [3.36, 0.06, 20.27], [3.28, 2.34, 20.38], [2.31, 6.21, 22.05], [6.59, 2.46, 22.09], [4.6, 5.48, 22.15], [4.4, 3.2, 22.19], [3.26, 0.07, 24.11], [3.45, 2.34, 24.03], [7.68, 5.57, 24.11], [1.16, 3.07, 24.23], [4.47, 5.53, 25.96], [4.39, 3.28, 25.9], [0.12, 0.02, 25.94], [6.42, 2.26, 26.06], [3.51, 0.19, 27.96], [3.08, 2.52, 27.6], [7.78, 5.24, 27.59], [7.45, 2.97, 27.94], [3.51, 0.19, 46.98], [7.88, 5.62, 47.1], [1.36, 1.01, 47.11], [4.62, 3.31, 45.33], [4.64, 5.66, 45.22], [4.61, 0.96, 45.22], [3.51, 0.19, 43.26], [7.94, 5.66, 43.3], [5.73, 4.1, 43.3], [0.2, 0.19, 41.39], [4.63, 5.66, 41.39], [4.61, 0.97, 41.39], [3.51, 0.19, 39.46], [3.52, 2.53, 39.46], [5.72, 4.1, 39.46], [4.62, 3.31, 37.53], [4.63, 5.66, 37.53], [4.61, 0.97, 37.53], [3.51, 0.19, 35.61], [7.94, 5.66, 35.61], [1.31, 0.97, 35.61], [4.62, 3.31, 33.71], [4.63, 5.66, 33.67], [4.61, 0.97, 33.71], [3.52, 0.19, 31.78], [7.88, 5.72, 31.78], [5.69, 4.12, 31.69], [4.59, 3.28, 29.92], [4.63, 5.66, 29.45], [4.59, 0.95, 29.79], [1.31, 3.31, 46.98], [3.46, 2.5, 47.1], [5.78, 4.13, 47.11], [0.2, 0.19, 45.33], [6.83, 2.53, 45.22], [2.41, 4.09, 45.22], [1.31, 3.32, 43.26], [3.52, 2.53, 43.3], [1.31, 0.97, 43.3], [4.62, 3.31, 41.39], [6.83, 2.53, 41.39], [2.42, 4.1, 41.39], [1.31, 3.31, 39.46], [7.94, 5.66, 39.46], [1.31, 0.97, 39.46], [0.2, 0.19, 37.53], [6.83, 2.53, 37.53], [2.42, 4.1, 37.53], [1.31, 3.31, 35.61], [3.52, 2.53, 35.61], [5.72, 4.1, 35.61], [0.2, 0.19, 33.71], [6.82, 2.53, 33.64], [2.42, 4.09, 33.66], [1.32, 3.32, 31.73], [3.55, 2.46, 31.78], [1.32, 0.93, 31.69], [0.16, 0.17, 29.92], [6.8, 2.51, 29.73], [2.58, 4.21, 30.14]], "largest_force_eV_per_A": 0.015}, "notes_on_the_results": {"warnings": ["r²SCAN all but closes Cu₂SnS₃'s gap, so its edges are less sure.", "In r²SCAN's narrower gaps the two crystals' bands overlap, so charge that passes between them may make the offsets too small."]}, "run_times": ["structure search with the learned potential PET-MAD and D3 (108 atoms): 161 s on 16 vCPUs (Intel Xeon).", "r²SCAN+rVV10 potentials and edges of a bulk crystal in our DFT code (12 atoms): 27 s on 16 vCPUs (Intel Xeon).", "HSE06 band edges of a bulk crystal in our DFT code (12 atoms): 27 s on 16 vCPUs (AMD EPYC).", "r²SCAN+rVV10 potentials and edges of a bulk crystal in our DFT code (3 atoms): 14 s on 16 vCPUs (AMD EPYC).", "HSE06 band edges of a bulk crystal in our DFT code (3 atoms): 74 s on 16 vCPUs (AMD EPYC).", "r²SCAN+rVV10 relaxation of a slab in our DFT code, 3 runs (60 to 108 atoms): 581 to 5,128 s each on 16 vCPUs (AMD EPYC, Intel Xeon).", "r²SCAN+rVV10 single point of a slab in our DFT code, 3 runs (60 to 108 atoms): 157 to 2,238 s each on 16 vCPUs (AMD EPYC).", "r²SCAN+rVV10 relaxation of a slab in our DFT code, 2 runs (48 atoms): 57 to 125 s each on 16 vCPUs (AMD EPYC, Intel Xeon).", "r²SCAN+rVV10 single point of a slab in our DFT code, 2 runs (48 atoms): 83 to 95 s each on 16 vCPUs (AMD EPYC, Intel Xeon)."]}